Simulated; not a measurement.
{"material": "P3₂21 SiO₂(01-11) on I23 Bi₁₂GeO₂₀(100)", "family": "junctions of semiconductors and insulators", "design": {"substrate": "Bi12GeO20", "film": "SiO2", "fit": 1}, "method": "One abrupt interface between two stoichiometric slabs in vacuum, at 0 K, with the film strained to the substrate. Indices are on the axes of each space group's standard setting. Each crystal was relaxed beforehand in r²SCAN+rVV10 in VASP. The learned potential PET-MAD ranked its faces and endings, and with D3 chose the arrangement, and but for magnetic metals and some other magnets set the film's thinning and inner displacements and each slab's far face, which DFT holds as they are. r²SCAN+rVV10 in our DFT code (PAW, 480 eV, dipole correction) relaxed up to 6 Å on each side of the interface, and the same atoms of each slab alone, for up to three pairs of endings. The values are those of the pair with the highest work of separation less the cost of its two cuts, which is the potential's less what the bare slabs gain in DFT. That pair's bare film is then compared, by its shape, with a table, made once beforehand, of the substrates that this library's calculations relaxed for the same cut of its face. Here the most like of them lies clearly above the lowest in a cell that tiles this one, of those with no more paired anions. So the film is also started from that lowest slab, strained to fit, and relaxed and run in the same way as the search's. It ends 0.29 J/m² lower, so the work of separation, the film's bare levels and the dipole are that film's. The field that carries the film's band edges to the interface in the joined cell is still fitted with the search's own film. Band edges are those of the unstrained bulk crystals in HSE06, plus any spin–orbit shift, lined up by the atoms' potentials in each slab's middle, and followed to the interface along any field there. The spin–orbit shifts of Bi₁₂GeO₂₀ are HSE06's own, on that build. They're how far the whole zone's edges move, against the mean potential, when the coupling is turned on.", "check_against_measurements": {"summary": "The valence offsets were compared with published measurements on 103 pairs, whatever face was measured, and the conduction offsets on 40, many of them derived from measured gaps. They were 0.91 and 0.93 eV off (root mean square). Half of the valence offsets were within 0.38 eV, but 19 missed by over 1 eV, and the worst by 3.9 eV. Sorted afterwards, those with a face that is said to be made neutral by a partly filled plane, or with a warning of a field, did no better than predicting no change, and those with a gap of over 6 eV were about 1.2 eV off. The work and the dipole are unchecked. About a fifth of the library was added after this comparison: most of its magnets, ordered alloys and semimetals, every crystal of over 24 atoms, and those with Pr, Nd or a noble gas.", "properties": {"valence offset": {"bar": "missed, with a mean error in a change of 0.92 eV, against a bar of 0.35 and 1.76 for predicting no change", "least_change_taken_as_resolved": "0.95 eV"}, "conduction offset": {"bar": "missed, with a mean error in a change of 0.70 eV, against a bar of 0.35 and 1.42 for predicting no change", "least_change_taken_as_resolved": "0.95 eV"}}}, "warnings": ["Only those faces of Bi₁₂GeO₂₀ that have small cells were tried, so it may have one of lower energy.", "Nothing tests how far the two crystals would react in time, or whether this interface could be grown. Other faces, endings or oxygen contents can give very different values."], "caution": "Some of these results are doubtful; see the notes after them.", "substrate": {"formula": "Bi12GeO20", "space_group": "I23", "lattice_lengths_A": [10.113, 10.113, 10.113], "face": "(100)", "cells_in_the_ending": 1, "outer_planes_before_relaxing": "O₂, Bi₄O₂ at 0.5 Å, O₄ at 1.2 Å, Bi₄O₂ at 1.8 Å", "on_the_relaxed_bare_face": "each element's outermost atom lies at a depth of 0.0 Å for Bi, 0.3 Å for O and 3.9 Å for Ge", "hse06_gap_eV": 3.22, "r2scan_rvv10_gap_without_spin_orbit_coupling_eV": 2.82, "spin_orbit_coupling_included": true, "bare_ionisation_energy_eV": 5.65, "bare_electron_affinity_eV": 2.43}, "film": {"formula": "SiO2", "space_group": "P3_221", "lattice_lengths_A": [4.874, 4.874, 5.383], "face": "(01-11)", "cells_in_the_ending": 1, "outer_planes_before_relaxing": "O, SiO at 0.9 Å, SiO₂ at 1.3 Å, SiO at 1.7 Å", "on_the_relaxed_bare_face": "each element's outermost atom lies at a depth of 0.0 Å for O and 0.9 Å for Si", "note": "The lattice lengths are the unstrained crystal's, and the bare levels the strained film's.", "hse06_gap_eV": 7.86, "r2scan_rvv10_gap_without_spin_orbit_coupling_eV": 6.59, "spin_orbit_coupling_included": false, "bare_ionisation_energy_eV": 9.18, "bare_electron_affinity_eV": 1.32}, "fit": "3 cells of SiO₂(01-11) on 1 of Bi₁₂GeO₂₀(100), with [10-1-1] along [001], in 102.3 Å² and 294 atoms; the film is strained by +4.5% and −2.2% in the plane and +0.1% along its normal", "values": {"valence_offset_eV": -1.36, "conduction_offset_eV": 3.28, "work_of_separation_J_per_m2": 1.36, "shortest_distance_across_A": 1.63, "interface_dipole_eV": 2.17, "alignment": "straddling (type I), with the lower conduction edge in Bi₁₂GeO₂₀ and the higher valence edge in Bi₁₂GeO₂₀"}, "standard_errors": {"valence_offset_eV": 0.22, "conduction_offset_eV": 0.22, "work_of_separation_J_per_m2": 0.02, "interface_dipole_eV": 0.73}, "definitions": {"valence_offset_eV": "The film's valence edge less the substrate's.", "conduction_offset_eV": "The film's conduction edge less the substrate's.", "work_of_separation_J_per_m2": "The energy to part the interface into two relaxed slabs, with the film still strained.", "shortest_distance_across_A": "The shortest distance between an atom of the substrate and one of the film.", "interface_dipole_eV": "How far joining raises the film's levels against the substrate's, from where a common vacuum level puts them.", "standard_errors": "Rough allowances for tied endings or joined cells, a field in a slab, charge in r²SCAN's bands or a semimetal's gap on the k-mesh. They aren't statistical, and leave out the method's own error."}, "search": ["the learned potential PET-MAD, with D3's dispersion, relaxed 64 placings of 2 pairs of endings, and has a work of separation of 1.63 J/m² for this one, against its own bare slabs", "Bi₁₂GeO₂₀ ends, before relaxing and in one cell of its face, in O₂, Bi₄O₂ at 0.5 Å, O₄ at 1.2 Å, Bi₄O₂ at 1.8 Å", "SiO₂ ends, before relaxing and in one cell of its face, in O, SiO at 0.9 Å, SiO₂ at 1.3 Å, SiO at 1.7 Å", "SiO₂ is chiral, and the search may have laid it in either hand"], "other_endings": ["with Bi₁₂GeO₂₀ ending in O₂, Bi₂GeO₄ at 1.0 Å, Bi₂ at 1.2 Å, O₂ at 2.0 Å, the search's own cells rank 0.05 J/m² behind in the same DFT, and that pair was taken no further", "another pair of endings ties with the first, in this ranking or in the potential's alone, so its values could have come first"], "bonding": "shortest distance across 1.63 Å (Si–O, the film's atom first); contacts within 1.17 times their covalent radii and 0.7 Å of both atoms' shortest: Si–O 2.9 per nm² at 1.63 Å, O–Bi 2.9 per nm² at 2.06–2.35 Å", "structure": {"cell_A": [[10.113, 0.0, 0.0], [0.0, 10.113, 0.0], [0.0, 0.0, 53.76]], "symbols": "O O Bi Bi O O Ge O O Bi Bi O O O O Bi Bi Bi Bi O O O O O O O O Bi Bi Bi Bi O O O O Bi Bi O O Ge O O Bi Bi O O O O Bi Bi Bi Bi O O O O O O O O Bi Bi Bi Bi O O O O Bi Bi O O Ge O O Bi Bi O O O O Bi Bi Bi Bi O O O O O O O O Bi Bi Bi Bi O O O O Bi Bi O O Ge O O Bi Bi O O O O Bi Bi Bi Bi O O O O O O O O Bi Bi Bi Bi O O O Si O O Si O O Si O O Si O O Si O O Si O O Si O O Si O O Si O O Si O O Si O O Si O O Si O O Si O O Si O O Si O O Si O O Si O O Si O O Si O O Si O O Si O O Si O O Si O O Si O O Si O O Si O O Si O O Si O O Si O O Si O O Si O O Si O O Si O O Si O O Si O O Si O O Si O O Si O O Si O O Si O O Si O O Si O O Si O O Si O O Si O O Si O O Si O O Si O O Si O O Si O O Si O O Si O O Si O", "substrate_atoms": 132, "positions_from_the_learned_potential_A": [[8.97, 1.0, 6.95], [1.14, 9.11, 6.95], [8.58, 6.89, 8.17], [1.54, 3.21, 8.17], [6.22, 2.24, 7.85], [3.9, 7.87, 7.85], [0.0, 10.11, 7.79], [3.36, 2.31, 8.35], [6.75, 7.79, 8.35], [1.97, 7.25, 7.78], [8.15, 2.86, 7.79], [9.19, 9.02, 8.86], [0.92, 1.1, 8.86], [2.46, 5.1, 9.02], [7.65, 5.0, 9.02], [3.31, 10.02, 9.48], [6.8, 0.09, 9.48], [4.95, 3.21, 9.43], [5.17, 6.89, 9.43], [1.92, 8.06, 9.76], [8.2, 2.05, 9.76], [9.6, 6.61, 10.1], [0.51, 3.51, 10.1], [4.98, 8.79, 10.35], [5.13, 1.32, 10.35], [6.86, 6.84, 11.06], [3.25, 3.27, 11.05], [9.95, 1.7, 11.03], [0.16, 8.41, 11.03], [8.11, 5.15, 11.08], [2.0, 4.96, 11.08], [7.62, 9.94, 11.43], [2.49, 0.17, 11.43], [3.97, 6.05, 11.84], [6.15, 4.06, 11.84], [3.29, 1.82, 12.68], [6.83, 8.29, 12.68], [1.35, 7.56, 12.71], [8.76, 2.56, 12.71], [5.06, 5.06, 12.83], [8.76, 7.56, 12.95], [1.35, 2.56, 12.95], [6.83, 1.82, 12.98], [3.29, 8.29, 12.98], [4.03, 4.03, 13.85], [6.08, 6.08, 13.85], [7.61, 0.12, 14.18], [2.5, 9.99, 14.18], [8.29, 4.9, 14.6], [1.82, 5.21, 14.6], [9.96, 8.34, 14.66], [0.15, 1.77, 14.66], [7.04, 3.08, 14.81], [3.08, 7.04, 14.81], [4.93, 1.35, 15.33], [5.18, 8.76, 15.33], [9.99, 3.71, 15.39], [0.12, 6.4, 15.39], [1.98, 1.98, 15.91], [8.13, 8.13, 15.91], [4.9, 6.83, 16.06], [5.21, 3.29, 16.06], [3.23, 0.15, 16.12], [6.88, 9.96, 16.12], [2.56, 4.93, 16.54], [7.56, 5.18, 16.54], [9.09, 1.02, 16.86], [1.02, 9.09, 16.86], [8.34, 6.88, 17.74], [1.77, 3.23, 17.74], [6.4, 2.5, 17.77], [3.71, 7.61, 17.77], [0.0, 0.0, 17.89], [3.71, 2.5, 18.01], [6.4, 7.61, 18.01], [1.77, 6.88, 18.04], [8.34, 3.23, 18.04], [9.09, 9.09, 18.91], [1.02, 1.02, 18.91], [2.56, 5.18, 19.24], [7.56, 4.93, 19.24], [3.23, 9.96, 19.66], [6.88, 0.15, 19.66], [4.9, 3.29, 19.71], [5.21, 6.83, 19.71], [1.98, 8.13, 19.87], [8.13, 1.98, 19.87], [9.99, 6.4, 20.39], [0.12, 3.71, 20.39], [4.93, 8.76, 20.44], [5.18, 1.35, 20.44], [7.04, 7.04, 20.96], [3.08, 3.08, 20.96], [9.96, 1.77, 21.12], [0.15, 8.34, 21.12], [8.29, 5.21, 21.17], [1.82, 4.9, 21.17], [7.72, 10.0, 21.53], [2.47, 0.15, 21.57], [3.93, 5.92, 21.99], [6.11, 4.08, 21.99], [3.21, 1.7, 22.86], [6.74, 8.39, 22.74], [1.19, 7.61, 22.99], [8.78, 2.56, 22.75], [5.08, 5.08, 23.03], [8.66, 7.63, 23.18], [1.34, 2.51, 23.29], [6.82, 1.86, 22.97], [3.27, 8.15, 23.31], [4.41, 4.12, 24.33], [5.98, 6.38, 23.82], [7.61, 0.16, 24.29], [2.32, 9.96, 24.22], [8.29, 5.0, 24.7], [1.77, 5.12, 25.76], [10.04, 8.25, 24.65], [10.04, 1.87, 24.81], [7.14, 2.98, 24.74], [3.01, 7.07, 25.18], [4.54, 1.46, 25.47], [4.95, 8.97, 24.98], [9.9, 3.8, 25.49], [10.11, 6.37, 25.43], [1.33, 1.61, 26.61], [7.64, 8.38, 26.77], [5.17, 6.99, 26.07], [5.58, 3.44, 26.18], [3.23, 10.09, 26.16], [6.59, 0.17, 26.14], [4.03, 5.18, 27.14], [6.97, 5.23, 26.26], [9.37, 3.35, 46.81], [2.72, 9.88, 45.25], [1.87, 3.29, 45.86], [1.21, 10.04, 45.66], [0.24, 3.57, 45.66], [3.43, 1.15, 45.14], [6.91, 1.84, 45.07], [3.14, 2.77, 45.08], [10.07, 2.77, 44.24], [3.08, 3.12, 43.51], [9.78, 2.98, 42.69], [2.18, 9.89, 42.59], [8.19, 3.22, 42.42], [0.6, 0.16, 42.23], [0.34, 4.32, 42.08], [0.34, 1.72, 41.91], [6.88, 2.51, 41.82], [3.46, 2.67, 40.98], [6.74, 2.76, 40.23], [3.25, 2.79, 39.38], [9.15, 2.94, 39.18], [1.68, 3.04, 39.08], [7.57, 3.26, 38.94], [0.61, 0.74, 38.81], [3.89, 1.47, 38.7], [0.36, 2.31, 38.5], [7.07, 2.43, 37.65], [0.24, 2.52, 36.91], [6.86, 2.55, 36.06], [2.65, 2.7, 35.86], [1.92, 9.54, 35.75], [1.07, 3.02, 35.62], [7.59, 3.87, 35.48], [7.5, 1.23, 35.37], [3.97, 2.07, 35.18], [0.57, 2.19, 34.33], [3.85, 2.28, 33.58], [0.3, 2.33, 32.74], [6.21, 2.45, 32.3], [8.85, 2.53, 32.41], [1.26, 9.55, 32.27], [1.01, 3.66, 32.15], [0.97, 1.02, 32.06], [7.58, 1.8, 31.71], [3.96, 1.93, 31.04], [7.62, 1.93, 30.1], [3.89, 2.09, 29.44], [9.85, 2.24, 28.73], [2.4, 2.35, 28.9], [8.24, 2.53, 28.71], [1.37, 0.06, 28.73], [7.94, 4.13, 28.76], [1.13, 1.61, 28.22], [7.58, 1.92, 27.38], [6.0, 10.09, 46.81], [9.46, 6.51, 45.25], [8.61, 10.04, 45.86], [7.95, 6.67, 45.66], [6.98, 0.2, 45.66], [0.06, 7.89, 45.14], [3.54, 8.58, 45.07], [9.88, 9.51, 45.08], [6.7, 9.51, 44.24], [9.83, 9.86, 43.51], [6.41, 9.73, 42.69], [8.92, 6.52, 42.59], [4.82, 9.96, 42.42], [7.34, 6.9, 42.23], [7.08, 0.95, 42.08], [7.08, 8.46, 41.91], [3.51, 9.26, 41.82], [0.09, 9.41, 40.98], [3.37, 9.51, 40.23], [9.99, 9.53, 39.38], [5.78, 9.68, 39.18], [8.42, 9.78, 39.08], [4.2, 10.0, 38.94], [7.35, 7.48, 38.81], [0.51, 8.21, 38.7], [7.1, 9.05, 38.5], [3.7, 9.17, 37.65], [6.98, 9.27, 36.91], [3.49, 9.29, 36.06], [9.39, 9.44, 35.86], [8.66, 6.17, 35.75], [7.81, 9.76, 35.62], [4.22, 0.5, 35.48], [4.13, 7.97, 35.37], [0.6, 8.81, 35.18], [7.31, 8.93, 34.33], [0.48, 9.03, 33.58], [7.06, 9.07, 32.74], [2.83, 9.21, 32.47], [5.48, 9.31, 32.51], [8.02, 6.17, 32.29], [7.77, 0.24, 32.1], [7.68, 7.74, 32.04], [4.2, 8.57, 31.87], [0.7, 8.81, 30.95], [4.18, 8.8, 30.28], [0.61, 8.88, 29.34], [6.61, 9.07, 29.14], [9.2, 9.07, 28.83], [5.0, 9.29, 28.99], [8.08, 6.78, 28.87], [4.62, 0.79, 28.76], [7.86, 8.3, 28.39], [4.52, 8.55, 27.66], [2.63, 6.72, 46.81], [6.09, 3.14, 45.25], [5.24, 6.66, 45.86], [4.58, 3.3, 45.66], [3.61, 6.95, 45.66], [6.8, 4.52, 45.14], [0.17, 5.21, 45.07], [6.51, 6.14, 45.08], [3.33, 6.14, 44.24], [6.45, 6.49, 43.51], [3.04, 6.36, 42.69], [5.55, 3.15, 42.59], [1.45, 6.59, 42.42], [3.97, 3.53, 42.23], [3.71, 7.69, 42.08], [3.71, 5.09, 41.91], [0.14, 5.88, 41.82], [6.83, 6.04, 40.98], [10.11, 6.13, 40.23], [6.62, 6.16, 39.38], [2.41, 6.31, 39.18], [5.05, 6.41, 39.08], [0.83, 6.63, 38.94], [3.98, 4.11, 38.81], [7.26, 4.84, 38.7], [3.73, 5.68, 38.5], [0.33, 5.8, 37.65], [3.61, 5.89, 36.91], [0.12, 5.92, 36.06], [6.02, 6.07, 35.86], [5.29, 2.8, 35.75], [4.44, 6.39, 35.62], [0.85, 7.24, 35.48], [0.75, 4.6, 35.37], [7.34, 5.44, 35.18], [3.94, 5.56, 34.33], [7.22, 5.65, 33.58], [3.69, 5.68, 32.74], [9.59, 5.89, 32.56], [2.12, 5.93, 32.46], [4.62, 2.77, 32.26], [4.42, 7.0, 32.17], [4.32, 4.36, 32.05], [0.79, 5.24, 31.87], [7.51, 5.34, 31.01], [0.63, 5.5, 30.29], [7.32, 5.46, 29.41], [3.11, 5.68, 29.53], [5.75, 5.75, 29.08], [1.56, 5.97, 29.05], [4.68, 3.45, 29.03], [1.32, 7.56, 28.75], [4.34, 5.03, 28.73], [1.19, 5.14, 27.74]], "relaxed_positions_A": [[8.97, 1.0, 6.95], [1.14, 9.11, 6.95], [8.58, 6.89, 8.17], [1.54, 3.21, 8.17], [6.22, 2.24, 7.85], [3.9, 7.87, 7.85], [0.0, 10.11, 7.79], [3.36, 2.31, 8.35], [6.75, 7.79, 8.35], [1.97, 7.25, 7.78], [8.15, 2.86, 7.79], [9.19, 9.02, 8.86], [0.92, 1.1, 8.86], [2.46, 5.1, 9.02], [7.65, 5.0, 9.02], [3.31, 10.02, 9.48], [6.8, 0.09, 9.48], [4.95, 3.21, 9.43], [5.17, 6.89, 9.43], [1.92, 8.06, 9.76], [8.2, 2.05, 9.76], [9.6, 6.61, 10.1], [0.51, 3.51, 10.1], [4.98, 8.79, 10.35], [5.13, 1.32, 10.35], [6.86, 6.84, 11.06], [3.25, 3.27, 11.05], [9.95, 1.7, 11.03], [0.16, 8.41, 11.03], [8.11, 5.15, 11.08], [2.0, 4.96, 11.08], [7.62, 9.94, 11.43], [2.49, 0.17, 11.43], [3.97, 6.05, 11.84], [6.15, 4.06, 11.84], [3.29, 1.82, 12.68], [6.83, 8.29, 12.68], [1.35, 7.56, 12.71], [8.76, 2.56, 12.71], [5.06, 5.06, 12.83], [8.76, 7.56, 12.95], [1.35, 2.56, 12.95], [6.83, 1.82, 12.98], [3.29, 8.29, 12.98], [4.03, 4.03, 13.85], [6.08, 6.08, 13.85], [7.61, 0.12, 14.18], [2.5, 9.99, 14.18], [8.29, 4.9, 14.6], [1.82, 5.21, 14.6], [9.96, 8.34, 14.66], [0.15, 1.77, 14.66], [7.04, 3.08, 14.81], [3.08, 7.04, 14.81], [4.93, 1.35, 15.33], [5.18, 8.76, 15.33], [9.99, 3.71, 15.39], [0.12, 6.4, 15.39], [1.98, 1.98, 15.91], [8.13, 8.13, 15.91], [4.9, 6.83, 16.06], [5.21, 3.29, 16.06], [3.23, 0.15, 16.12], [6.88, 9.96, 16.12], [2.56, 4.93, 16.54], [7.56, 5.18, 16.54], [9.09, 1.02, 16.86], [1.02, 9.09, 16.86], [8.34, 6.88, 17.74], [1.77, 3.23, 17.74], [6.4, 2.5, 17.77], [3.71, 7.61, 17.77], [0.0, 0.0, 17.89], [3.71, 2.5, 18.01], [6.4, 7.61, 18.01], [1.77, 6.88, 18.04], [8.34, 3.23, 18.04], [9.09, 9.09, 18.91], [1.02, 1.02, 18.91], [2.56, 5.18, 19.24], [7.56, 4.93, 19.24], [3.23, 9.96, 19.66], [6.88, 0.15, 19.66], [4.9, 3.29, 19.71], [5.21, 6.83, 19.71], [1.98, 8.13, 19.87], [8.13, 1.98, 19.87], [9.99, 6.4, 20.39], [0.12, 3.71, 20.39], [4.93, 8.76, 20.44], [5.18, 1.35, 20.44], [7.04, 7.04, 20.96], [3.08, 3.08, 20.96], [9.96, 1.77, 21.12], [0.15, 8.34, 21.12], [8.29, 5.21, 21.17], [1.82, 4.9, 21.17], [7.73, 9.99, 21.53], [2.48, 0.14, 21.57], [3.93, 5.92, 21.97], [6.11, 4.07, 21.99], [3.21, 1.71, 22.86], [6.75, 8.39, 22.74], [1.2, 7.62, 22.98], [8.77, 2.56, 22.75], [5.08, 5.09, 23.01], [8.67, 7.63, 23.18], [1.33, 2.51, 23.28], [6.82, 1.86, 22.96], [3.27, 8.17, 23.3], [4.4, 4.12, 24.32], [5.99, 6.38, 23.81], [7.63, 0.15, 24.29], [2.3, 9.95, 24.21], [8.27, 4.99, 24.7], [1.76, 5.12, 25.75], [10.05, 8.26, 24.64], [10.03, 1.87, 24.81], [7.13, 2.97, 24.74], [3.01, 7.06, 25.17], [4.5, 1.5, 25.44], [4.93, 8.99, 24.97], [9.89, 3.79, 25.49], [10.11, 6.37, 25.4], [1.31, 1.62, 26.6], [7.65, 8.41, 26.77], [5.15, 7.0, 26.06], [5.55, 3.44, 26.16], [3.23, 10.1, 26.15], [6.61, 0.17, 26.13], [4.03, 5.18, 27.13], [6.95, 5.23, 26.25], [9.37, 3.35, 46.8], [2.72, 9.87, 45.24], [1.87, 3.29, 45.86], [1.21, 10.04, 45.66], [0.24, 3.57, 45.65], [3.43, 1.15, 45.13], [6.91, 1.83, 45.06], [3.14, 2.76, 45.07], [10.07, 2.76, 44.23], [3.08, 3.12, 43.5], [9.78, 2.98, 42.68], [2.18, 9.89, 42.58], [8.19, 3.22, 42.41], [0.6, 0.15, 42.23], [0.34, 4.31, 42.07], [0.34, 1.71, 41.9], [6.88, 2.51, 41.81], [3.46, 2.67, 40.97], [6.74, 2.76, 40.22], [3.25, 2.79, 39.37], [9.15, 2.94, 39.18], [1.68, 3.03, 39.07], [7.57, 3.26, 38.93], [0.61, 0.73, 38.8], [3.89, 1.46, 38.69], [0.36, 2.3, 38.49], [7.07, 2.43, 37.65], [0.24, 2.52, 36.9], [6.86, 2.55, 36.05], [2.65, 2.7, 35.85], [1.92, 9.53, 35.74], [1.07, 3.02, 35.61], [7.59, 3.86, 35.47], [7.5, 1.22, 35.37], [3.97, 2.06, 35.17], [0.57, 2.19, 34.32], [3.85, 2.28, 33.57], [0.31, 2.33, 32.73], [6.21, 2.45, 32.29], [8.85, 2.53, 32.4], [1.26, 9.55, 32.27], [1.01, 3.66, 32.14], [0.97, 1.02, 32.05], [7.59, 1.8, 31.7], [3.96, 1.93, 31.03], [7.61, 1.93, 30.1], [3.9, 2.09, 29.43], [9.87, 2.25, 28.76], [2.41, 2.35, 28.89], [8.25, 2.52, 28.71], [1.36, 0.06, 28.72], [7.93, 4.12, 28.73], [1.12, 1.61, 28.22], [7.63, 1.88, 27.38], [6.0, 10.09, 46.8], [9.46, 6.5, 45.24], [8.61, 10.03, 45.86], [7.95, 6.67, 45.66], [6.98, 0.2, 45.65], [0.06, 7.89, 45.13], [3.54, 8.57, 45.06], [9.88, 9.51, 45.07], [6.7, 9.51, 44.23], [9.83, 9.86, 43.5], [6.41, 9.72, 42.68], [8.92, 6.52, 42.58], [4.82, 9.96, 42.41], [7.34, 6.89, 42.23], [7.08, 0.94, 42.07], [7.08, 8.46, 41.9], [3.51, 9.25, 41.81], [0.09, 9.41, 40.97], [3.37, 9.5, 40.22], [9.99, 9.53, 39.37], [5.78, 9.68, 39.18], [8.42, 9.77, 39.07], [4.2, 10.0, 38.93], [7.35, 7.47, 38.8], [0.52, 8.21, 38.69], [7.1, 9.04, 38.49], [3.7, 9.17, 37.65], [6.98, 9.26, 36.9], [3.49, 9.29, 36.05], [9.39, 9.44, 35.85], [8.66, 6.16, 35.74], [7.81, 9.76, 35.61], [4.22, 0.49, 35.47], [4.13, 7.97, 35.37], [0.6, 8.8, 35.17], [7.31, 8.93, 34.32], [0.48, 9.02, 33.57], [7.06, 9.06, 32.73], [2.84, 9.21, 32.47], [5.48, 9.3, 32.5], [8.02, 6.17, 32.28], [7.77, 0.24, 32.1], [7.68, 7.74, 32.03], [4.2, 8.57, 31.87], [0.71, 8.8, 30.95], [4.18, 8.8, 30.27], [0.61, 8.88, 29.34], [6.6, 9.06, 29.14], [9.2, 9.07, 28.85], [4.99, 9.29, 28.98], [8.08, 6.77, 28.84], [4.63, 0.79, 28.75], [7.86, 8.3, 28.39], [4.51, 8.54, 27.65], [2.63, 6.72, 46.8], [6.09, 3.13, 45.24], [5.24, 6.66, 45.86], [4.58, 3.3, 45.66], [3.61, 6.94, 45.65], [6.8, 4.52, 45.13], [0.17, 5.2, 45.06], [6.51, 6.13, 45.07], [3.33, 6.13, 44.23], [6.46, 6.49, 43.5], [3.04, 6.35, 42.68], [5.55, 3.15, 42.58], [1.45, 6.59, 42.41], [3.97, 3.52, 42.23], [3.71, 7.68, 42.07], [3.71, 5.09, 41.9], [0.14, 5.88, 41.81], [6.83, 6.04, 40.97], [10.11, 6.13, 40.22], [6.62, 6.16, 39.37], [2.41, 6.31, 39.18], [5.05, 6.4, 39.07], [0.83, 6.63, 38.93], [3.98, 4.1, 38.8], [7.26, 4.83, 38.69], [3.73, 5.67, 38.49], [0.33, 5.8, 37.65], [3.61, 5.89, 36.9], [0.12, 5.92, 36.05], [6.02, 6.07, 35.85], [5.29, 2.79, 35.74], [4.44, 6.39, 35.61], [0.85, 7.23, 35.47], [0.76, 4.59, 35.37], [7.34, 5.43, 35.17], [3.94, 5.56, 34.32], [7.22, 5.65, 33.57], [3.69, 5.68, 32.73], [9.59, 5.89, 32.56], [2.12, 5.93, 32.46], [4.62, 2.77, 32.25], [4.42, 7.0, 32.16], [4.32, 4.36, 32.04], [0.79, 5.24, 31.86], [7.52, 5.33, 30.99], [0.63, 5.51, 30.28], [7.32, 5.45, 29.39], [3.11, 5.68, 29.53], [5.75, 5.75, 29.08], [1.56, 5.97, 29.04], [4.68, 3.45, 29.02], [1.33, 7.56, 28.74], [4.34, 5.03, 28.72], [1.2, 5.14, 27.73]], "largest_force_eV_per_A": 0.025}, "notes_on_the_results": {"warnings": ["Alone, the slab of SiO₂ has states deep in its gap, as a face that isn't fully reconstructed does. Its bare levels, the dipole and the work may therefore be far from a real surface's, and so may the line-up where the crystals hardly bond.", "The joined cell has rearranged, moving an atom of O in Bi₁₂GeO₂₀ by 1.6 Å, and another search could end elsewhere.", "The crystals have begun to react or mix, and the values include that. These atoms have lost at least half of their shortest bonds to their own crystal, and are bonded to the other: 1 O of Bi₁₂GeO₂₀ (from Bi to Si).", "Alone, the slab of Bi₁₂GeO₂₀ has rearranged, moving an atom of O by 2.0 Å. Its bare levels are that slab's, and the work is measured against it.", "Alone, the slab of SiO₂ has rearranged, moving an atom of O by 1.9 Å. Its bare levels are that slab's, and the work is measured against it.", "The joined cell is the search's own, and wasn't started again from the lower bare film, so it may not be the lowest. A lower one would have a higher work, and could have another line-up and dipole.", "The comparison with measurements had each search's own bare slabs and joined cell, so it doesn't test a work that is found this way.", "The comparison with measurements had no search of the whole zone, and took every spin–orbit shift from r²SCAN, so it doesn't test how the edges of Bi₁₂GeO₂₀ are found here."]}, "run_times": ["structure search with the learned potential PET-MAD and D3 (294 atoms): 1,696 s on 16 vCPUs (AMD EPYC).", "r²SCAN+rVV10 potentials and edges of a bulk crystal in our DFT code, 2 runs (9 to 33 atoms): 8 to 10 s each on 16 vCPUs (AMD EPYC).", "HSE06 band edges of a bulk crystal in our DFT code (33 atoms): 19 s on 60 vCPUs (AMD EPYC).", "HSE06 band edges of a bulk crystal in our DFT code (9 atoms): 16 s on 16 vCPUs (AMD EPYC).", "r²SCAN+rVV10 relaxation of a slab in our DFT code, 5 runs (132 to 294 atoms): 106 to 978 s each on 16 vCPUs (AMD EPYC, Intel Xeon).", "r²SCAN+rVV10 single point of a slab in our DFT code, 5 runs (132 to 294 atoms): 57 to 241 s each on 16 vCPUs (AMD EPYC, Intel Xeon).", "r²SCAN+rVV10 relaxation of the film that starts from the table's slab in our DFT code (162 atoms): 267 s on 16 vCPUs (Intel Xeon).", "r²SCAN+rVV10 single point of the film that starts from the table's slab in our DFT code (162 atoms): 113 s on 16 vCPUs (Intel Xeon).", "HSE06 band edges of Bi₁₂GeO₂₀, at listed points and over the zone, in our DFT code (33 atoms): 41 s on 16 vCPUs (AMD EPYC).", "HSE06 band edges of Bi₁₂GeO₂₀ over the zone, without and with spin–orbit coupling, each started from r²SCAN, in our DFT code (33 atoms): 782 s on 16 vCPUs (Intel Xeon).", "HSE06 band edges of SiO₂, at listed points and over the zone, in our DFT code (9 atoms): 8 s on 16 vCPUs (AMD EPYC)."]}